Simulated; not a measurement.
{"material": "P6₃/m AcBr₃(11-20) on F-43m AlP(110)", "family": "junctions of semiconductors and insulators", "design": {"substrate": "AlP", "film": "AcBr3", "fit": 1}, "method": "One abrupt interface between two stoichiometric slabs in vacuum, at 0 K, with the film strained to the substrate. Indices are on the axes of each space group's standard setting. Each crystal was relaxed beforehand in r²SCAN+rVV10 in VASP. The learned potential PET-MAD ranked its faces and endings, and with D3 chose the arrangement, and but for magnetic metals and some other magnets set the film's thinning and inner displacements and each slab's far face, which DFT holds as they are. r²SCAN+rVV10 in our DFT code (PAW, 480 eV, dipole correction) relaxed up to 6 Å on each side of the interface, and the same atoms of each slab alone, for up to three pairs of endings. The values are those of the pair with the highest work of separation less the cost of its two cuts, which is the potential's less what the bare slabs gain in DFT. Band edges are those of the unstrained bulk crystals in HSE06, plus any spin–orbit shift from r²SCAN in VASP, lined up by the atoms' potentials in each slab's middle, and followed to the interface along any field there.", "check_against_measurements": {"summary": "The valence offsets were compared with published measurements on 103 pairs, whatever face was measured, and the conduction offsets on 40, many of them derived from measured gaps. They were 0.91 and 0.93 eV off (root mean square). Half of the valence offsets were within 0.38 eV, but 19 missed by over 1 eV, and the worst by 3.9 eV. Sorted afterwards, those with a face that is said to be made neutral by a partly filled plane, or with a warning of a field, did no better than predicting no change, and those with a gap of over 6 eV were about 1.2 eV off. The work and the dipole are unchecked. About a fifth of the library was added after this comparison: most of its magnets, ordered alloys and semimetals, every crystal of over 24 atoms, and those with Pr, Nd or a noble gas.", "properties": {"valence offset": {"bar": "missed, with a mean error in a change of 0.92 eV, against a bar of 0.35 and 1.76 for predicting no change", "least_change_taken_as_resolved": "0.95 eV"}, "conduction offset": {"bar": "missed, with a mean error in a change of 0.70 eV, against a bar of 0.35 and 1.42 for predicting no change", "least_change_taken_as_resolved": "0.95 eV"}}}, "known_limit": "Our DFT code often warns that a k-mesh, which is shifted off Γ, lacks the crystal's symmetry. For 107 bulk crystals with that warning, the HSE06 gaps were within 0.1 eV of VASP's. Its effect on the slabs is untested.", "warnings": ["Nothing tests how far the two crystals would react in time, or whether this interface could be grown. Other faces, endings or oxygen contents can give very different values."], "caution": "Some of these results are doubtful; see the notes after them.", "substrate": {"formula": "AlP", "space_group": "F-43m", "lattice_lengths_A": [5.464, 5.464, 5.464], "face": "(110)", "cells_in_the_ending": 1, "outer_planes_before_relaxing": "AlP, AlP at 1.9 Å", "on_the_relaxed_bare_face": "each element's outermost atom lies at a depth of 0.0 Å for P and 0.6 Å for Al", "hse06_gap_eV": 2.27, "r2scan_rvv10_gap_without_spin_orbit_coupling_eV": 1.86, "spin_orbit_coupling_included": false, "bare_ionisation_energy_eV": 6.29, "bare_electron_affinity_eV": 4.02}, "film": {"formula": "AcBr3", "space_group": "P6_3/m", "lattice_lengths_A": [8.083, 8.083, 4.706], "face": "(11-20)", "cells_in_the_ending": 1, "outer_planes_before_relaxing": "Br, Br at 0.9 Å, Br at 1.3 Å, Ac₂ at 2.2 Å (the cut goes through a plane of Br₂, and leaves it partly filled, with Br)", "on_the_relaxed_bare_face": "each element's outermost atom lies at a depth of 0.0 Å for Br and 2.0 Å for Ac", "note": "The lattice lengths are the unstrained crystal's, and the bare levels the strained film's.", "hse06_gap_eV": 4.93, "r2scan_rvv10_gap_without_spin_orbit_coupling_eV": 4.54, "spin_orbit_coupling_included": true, "bare_ionisation_energy_eV": 7.67, "bare_electron_affinity_eV": 2.74}, "fit": "2 cells of AcBr₃(11-20) on 6 of AlP(110), with [0001] along [1-1-1], in 126.6 Å² and 200 atoms; the film is strained by +0.5% and −4.4% in the plane and +1.8% along its normal", "values": {"valence_offset_eV": -2.12, "conduction_offset_eV": 0.55, "work_of_separation_J_per_m2": 0.31, "shortest_distance_across_A": 2.45, "interface_dipole_eV": -0.74, "alignment": "straddling (type I), with the lower conduction edge in AlP and the higher valence edge in AlP"}, "standard_errors": {}, "definitions": {"valence_offset_eV": "The film's valence edge less the substrate's.", "conduction_offset_eV": "The film's conduction edge less the substrate's.", "work_of_separation_J_per_m2": "The energy to part the interface into two relaxed slabs, with the film still strained.", "shortest_distance_across_A": "The shortest distance between an atom of the substrate and one of the film.", "interface_dipole_eV": "How far joining raises the film's levels against the substrate's, from where a common vacuum level puts them."}, "search": ["the learned potential PET-MAD, with D3's dispersion, relaxed 32 placings, and has a work of separation of 0.42 J/m² for this one", "AlP ends, before relaxing and in one cell of its face, in AlP, AlP at 1.9 Å", "AcBr₃ ends, before relaxing and in one cell of its face, in Br, Br at 0.9 Å, Br at 1.3 Å, Ac₂ at 2.2 Å (the cut goes through a plane of Br₂, and leaves it partly filled, with Br)"], "other_endings": [], "bonding": "shortest distance across 2.45 Å (Br–Al, the film's atom first); contacts within 1.17 times their covalent radii and 0.7 Å of both atoms' shortest: Br–Al 3.2 per nm² at 2.45–2.68 Å, Ac–P 1.6 per nm² at 3.12–3.22 Å", "structure": {"cell_A": [[7.727, 5.464, 0.0], [-7.727, 10.927, 0.0], [0.0, 0.0, 53.76]], "symbols": "Al P Al P Al P Al P Al P Al P Al P Al P Al P Al P Al P Al P Al P Al P Al P Al P Al P Al P Al P Al P Al P Al P Al P Al P Al P Al P Al P Al P Al P Al P Al P Al P Al P Al P Al P Al P Al P Al P Al P Al P Al P Al P Al P Al P Al P Al P Al P Al P Al P Al P Al P Al P Al P Al P Al P Al P Al P Al P Al P Al P Br Br Br Ac Ac Br Br Br Br Br Br Ac Ac Br Br Br Br Br Br Ac Ac Br Br Br Br Br Br Ac Ac Br Br Br Br Br Br Ac Ac Br Br Br Br Br Br Ac Ac Br Br Br Br Br Br Ac Ac Br Br Br Br Br Br Ac Ac Br Br Br Br Br Br Ac Ac Br Br Br Br Br Br Ac Ac Br Br Br", "substrate_atoms": 120, "positions_from_the_learned_potential_A": [[-1.94, 7.79, 7.69], [-3.87, 6.69, 7.08], [-3.86, 5.47, 9.11], [-1.93, 9.56, 9.2], [-1.93, 8.18, 11.14], [-3.86, 6.81, 11.1], [3.86, 10.93, 13.05], [-1.93, 9.56, 13.05], [-1.93, 8.2, 14.98], [-3.86, 6.83, 14.98], [3.86, 10.93, 16.91], [-1.93, 9.56, 16.91], [-1.93, 8.2, 18.84], [-3.86, 6.83, 18.84], [3.86, 10.9, 20.74], [-1.93, 9.53, 20.8], [-1.94, 8.18, 22.78], [-3.85, 6.78, 22.67], [3.89, 10.62, 24.38], [-1.93, 9.41, 24.81], [-1.94, 13.25, 7.69], [-3.87, 12.15, 7.08], [-3.86, 10.93, 9.11], [5.79, 4.1, 9.2], [-1.93, 13.64, 11.14], [-3.86, 12.27, 11.1], [-3.86, 10.93, 13.05], [-1.93, 15.02, 13.05], [-1.93, 13.66, 14.98], [-3.86, 12.29, 14.98], [-3.86, 10.93, 16.91], [5.8, 4.1, 16.91], [-1.93, 13.66, 18.84], [-3.86, 12.29, 18.84], [-3.86, 10.91, 20.76], [5.79, 4.11, 20.75], [-1.92, 13.73, 22.72], [-3.82, 12.3, 22.7], [-3.86, 10.52, 24.2], [-1.92, 14.98, 24.71], [1.93, 2.33, 7.69], [-0.0, 1.22, 7.08], [-0.0, 0.0, 9.11], [1.93, 4.1, 9.2], [1.93, 2.72, 11.14], [0.0, 1.34, 11.1], [0.0, 0.0, 13.05], [1.93, 4.1, 13.05], [1.93, 2.73, 14.98], [0.0, 1.37, 14.98], [0.0, 0.0, 16.91], [1.93, 4.1, 16.91], [1.93, 2.73, 18.84], [-0.0, 1.37, 18.84], [-7.7, 10.91, 20.74], [1.94, 4.07, 20.8], [1.97, 2.71, 22.77], [0.02, 1.39, 22.65], [0.04, 16.02, 24.14], [1.99, 4.04, 24.73], [1.93, 7.79, 7.69], [-0.0, 6.69, 7.08], [-0.0, 5.47, 9.11], [1.93, 9.56, 9.2], [1.93, 8.18, 11.14], [0.0, 6.81, 11.1], [-0.0, 5.46, 13.05], [1.93, 9.56, 13.05], [1.93, 8.2, 14.98], [0.0, 6.83, 14.98], [-0.0, 5.46, 16.91], [1.93, 9.56, 16.91], [1.93, 8.2, 18.84], [0.0, 6.83, 18.84], [-0.0, 5.44, 20.74], [1.91, 9.54, 20.8], [1.87, 8.18, 22.76], [-0.03, 6.79, 22.68], [-0.04, 5.16, 24.37], [1.85, 9.49, 24.73], [1.93, 13.25, 7.69], [-0.0, 12.15, 7.08], [-0.0, 10.93, 9.11], [-5.8, 9.56, 9.2], [1.93, 13.64, 11.14], [0.0, 12.27, 11.1], [-0.0, 10.93, 13.05], [-5.8, 9.56, 13.05], [1.93, 13.66, 14.98], [-0.0, 12.29, 14.98], [-0.0, 10.93, 16.91], [-5.8, 9.56, 16.91], [1.93, 13.66, 18.84], [-0.0, 12.29, 18.84], [-0.01, 10.92, 20.76], [-5.78, 9.53, 20.8], [-5.78, 8.17, 22.78], [-0.02, 12.32, 22.66], [-0.1, 10.82, 24.44], [-5.79, 9.44, 24.78], [5.79, 7.79, 7.69], [3.86, 6.69, 7.08], [3.86, 5.47, 9.11], [-1.93, 4.1, 9.2], [5.8, 8.18, 11.14], [3.86, 6.81, 11.1], [3.86, 5.46, 13.05], [-1.93, 4.1, 13.05], [5.8, 8.2, 14.98], [3.86, 6.83, 14.98], [3.86, 5.46, 16.91], [-1.93, 4.1, 16.91], [5.8, 8.2, 18.84], [3.86, 6.83, 18.84], [3.85, 5.45, 20.74], [-1.93, 4.08, 20.78], [5.79, 8.18, 22.73], [3.83, 6.88, 22.61], [3.9, 5.3, 24.29], [-1.92, 3.84, 24.79], [0.24, 3.32, 46.68], [0.48, 7.07, 45.99], [-1.54, 9.94, 45.57], [-2.43, 7.09, 44.52], [2.12, 4.75, 44.58], [1.38, 1.72, 43.76], [-0.76, 4.72, 43.25], [-3.86, 9.13, 42.65], [-0.25, 8.11, 42.41], [-3.38, 12.55, 41.83], [2.24, 4.6, 41.36], [1.44, 1.62, 40.54], [-1.72, 10.19, 40.52], [-2.51, 7.22, 39.65], [-4.61, 10.19, 39.22], [-0.01, 3.66, 38.57], [3.59, 2.69, 38.37], [0.47, 7.08, 37.72], [-1.63, 10.05, 37.29], [-2.42, 7.09, 36.42], [2.14, 4.72, 36.4], [1.35, 1.76, 35.54], [-0.75, 4.73, 35.11], [-3.87, 9.12, 34.45], [-0.27, 8.15, 34.26], [-3.39, 12.55, 33.6], [2.24, 4.58, 33.18], [1.44, 1.62, 32.31], [-1.72, 10.19, 32.29], [-2.4, 7.04, 31.66], [-4.52, 10.13, 31.0], [-0.1, 3.68, 30.0], [3.44, 2.57, 30.23], [0.76, 7.24, 29.52], [-1.61, 10.02, 28.95], [-2.24, 7.06, 28.62], [2.25, 4.45, 27.99], [1.21, 1.54, 27.08], [-0.05, 6.49, 26.45], [-0.14, 12.21, 26.45], [4.11, 6.05, 46.68], [4.35, 9.81, 45.99], [2.32, 12.67, 45.57], [1.43, 9.82, 44.52], [5.98, 7.49, 44.58], [5.24, 4.46, 43.76], [3.11, 7.46, 43.25], [0.0, 11.86, 42.65], [3.61, 10.84, 42.41], [0.48, 15.28, 41.83], [6.1, 7.33, 41.36], [5.3, 4.35, 40.54], [2.14, 12.92, 40.52], [1.35, 9.96, 39.65], [-0.75, 12.92, 39.22], [3.85, 6.39, 38.57], [7.46, 5.42, 38.37], [4.34, 9.81, 37.72], [2.24, 12.78, 37.29], [1.44, 9.82, 36.42], [6.01, 7.46, 36.4], [5.21, 4.49, 35.54], [3.11, 7.46, 35.11], [-0.01, 11.85, 34.45], [3.59, 10.88, 34.26], [0.47, 15.28, 33.6], [6.1, 7.32, 33.18], [5.3, 4.35, 32.31], [2.14, 12.92, 32.29], [1.38, 10.04, 31.33], [-0.79, 12.91, 30.96], [3.92, 6.35, 30.3], [-0.11, 16.31, 30.26], [4.36, 9.57, 28.8], [2.36, 12.78, 29.18], [1.41, 9.98, 27.82], [6.11, 7.01, 28.07], [5.34, 4.06, 27.97], [3.52, 6.86, 26.39], [-4.1, 6.68, 26.25]], "relaxed_positions_A": [[-1.94, 7.79, 7.69], [-3.87, 6.69, 7.08], [-3.86, 5.47, 9.11], [-1.93, 9.56, 9.2], [-1.93, 8.18, 11.14], [-3.86, 6.81, 11.1], [3.86, 10.93, 13.05], [-1.93, 9.56, 13.05], [-1.93, 8.2, 14.98], [-3.86, 6.83, 14.98], [3.86, 10.93, 16.91], [-1.93, 9.56, 16.91], [-1.93, 8.2, 18.84], [-3.86, 6.83, 18.84], [3.86, 10.91, 20.76], [-1.93, 9.53, 20.8], [-1.94, 8.2, 22.8], [-3.84, 6.79, 22.71], [3.91, 10.66, 24.45], [-1.92, 9.44, 24.8], [-1.94, 13.25, 7.69], [-3.87, 12.15, 7.08], [-3.86, 10.93, 9.11], [5.79, 4.1, 9.2], [-1.93, 13.64, 11.14], [-3.86, 12.27, 11.1], [-3.86, 10.93, 13.05], [-1.93, 15.02, 13.05], [-1.93, 13.66, 14.98], [-3.86, 12.29, 14.98], [-3.86, 10.93, 16.91], [5.8, 4.1, 16.91], [-1.93, 13.66, 18.84], [-3.86, 12.29, 18.84], [-3.85, 10.92, 20.76], [5.8, 4.11, 20.75], [-1.91, 13.73, 22.73], [-3.82, 12.31, 22.71], [-3.85, 10.55, 24.23], [-1.91, 14.99, 24.71], [1.93, 2.33, 7.69], [-0.0, 1.22, 7.08], [-0.0, 0.0, 9.11], [1.93, 4.1, 9.2], [1.93, 2.72, 11.14], [0.0, 1.34, 11.1], [0.0, 0.0, 13.05], [1.93, 4.1, 13.05], [1.93, 2.73, 14.98], [0.0, 1.37, 14.98], [0.0, 0.0, 16.91], [1.93, 4.1, 16.91], [1.93, 2.73, 18.84], [0.0, 1.37, 18.84], [-7.7, 10.92, 20.75], [1.94, 4.08, 20.81], [1.97, 2.73, 22.79], [0.03, 1.41, 22.67], [0.06, 16.04, 24.16], [1.99, 4.05, 24.76], [1.93, 7.79, 7.69], [-0.0, 6.69, 7.08], [-0.0, 5.47, 9.11], [1.93, 9.56, 9.2], [1.93, 8.18, 11.14], [0.0, 6.81, 11.1], [0.0, 5.46, 13.05], [1.93, 9.56, 13.05], [1.93, 8.2, 14.98], [0.0, 6.83, 14.98], [0.0, 5.46, 16.91], [1.93, 9.56, 16.91], [1.93, 8.2, 18.84], [0.0, 6.83, 18.84], [0.0, 5.45, 20.76], [1.91, 9.54, 20.81], [1.87, 8.21, 22.79], [-0.03, 6.8, 22.7], [-0.04, 5.18, 24.39], [1.85, 9.54, 24.77], [1.93, 13.25, 7.69], [-0.0, 12.15, 7.08], [-0.0, 10.93, 9.11], [-5.8, 9.56, 9.2], [1.93, 13.64, 11.14], [0.0, 12.27, 11.1], [0.0, 10.93, 13.05], [-5.8, 9.56, 13.05], [1.93, 13.66, 14.98], [0.0, 12.29, 14.98], [0.0, 10.93, 16.91], [-5.8, 9.56, 16.91], [1.93, 13.66, 18.84], [0.0, 12.29, 18.84], [-0.01, 10.92, 20.77], [-5.78, 9.53, 20.8], [-5.76, 8.19, 22.8], [0.0, 12.34, 22.66], [-0.1, 10.86, 24.46], [-5.78, 9.45, 24.8], [5.79, 7.79, 7.69], [3.86, 6.69, 7.08], [3.86, 5.47, 9.11], [-1.93, 4.1, 9.2], [5.8, 8.18, 11.14], [3.86, 6.81, 11.1], [3.86, 5.46, 13.05], [-1.93, 4.1, 13.05], [5.8, 8.2, 14.98], [3.86, 6.83, 14.98], [3.86, 5.46, 16.91], [-1.93, 4.1, 16.91], [5.8, 8.2, 18.84], [3.86, 6.83, 18.84], [3.85, 5.46, 20.75], [-1.93, 4.08, 20.79], [5.79, 8.2, 22.77], [3.83, 6.9, 22.64], [3.91, 5.3, 24.31], [-1.91, 3.85, 24.84], [0.25, 3.27, 46.85], [0.5, 7.03, 46.17], [-1.53, 9.89, 45.75], [-2.42, 7.04, 44.7], [2.13, 4.7, 44.76], [1.39, 1.67, 43.94], [-0.74, 4.68, 43.43], [-3.85, 9.08, 42.82], [-0.24, 8.06, 42.59], [-3.37, 12.5, 42.0], [2.25, 4.55, 41.54], [1.45, 1.57, 40.71], [-1.71, 10.14, 40.69], [-2.5, 7.18, 39.83], [-4.6, 10.14, 39.4], [0.0, 3.61, 38.74], [3.61, 2.64, 38.55], [0.48, 7.03, 37.89], [-1.61, 10.0, 37.47], [-2.41, 7.04, 36.6], [2.16, 4.68, 36.58], [1.36, 1.71, 35.72], [-0.74, 4.68, 35.29], [-3.86, 9.07, 34.63], [-0.26, 8.1, 34.44], [-3.38, 12.5, 33.78], [2.25, 4.53, 33.35], [1.45, 1.57, 32.49], [-1.71, 10.14, 32.47], [-2.39, 7.04, 31.81], [-4.55, 10.13, 31.2], [-0.23, 3.86, 29.9], [3.32, 2.65, 30.35], [0.92, 7.21, 29.5], [-1.65, 9.77, 29.06], [-2.11, 6.73, 28.8], [2.25, 4.44, 27.95], [1.17, 1.56, 27.22], [-0.06, 6.53, 26.47], [-0.18, 12.21, 26.53], [4.12, 6.0, 46.85], [4.36, 9.76, 46.17], [2.34, 12.63, 45.75], [1.45, 9.77, 44.7], [6.0, 7.44, 44.76], [5.25, 4.41, 43.94], [3.12, 7.41, 43.43], [0.01, 11.82, 42.82], [3.63, 10.79, 42.59], [0.49, 15.23, 42.0], [6.11, 7.28, 41.54], [5.31, 4.31, 40.71], [2.16, 12.87, 40.69], [1.36, 9.91, 39.83], [-0.74, 12.87, 39.4], [3.87, 6.34, 38.74], [7.47, 5.37, 38.55], [4.35, 9.77, 37.89], [2.25, 12.73, 37.47], [1.45, 9.77, 36.6], [6.02, 7.41, 36.58], [5.23, 4.44, 35.72], [3.13, 7.41, 35.29], [0.0, 11.8, 34.63], [3.61, 10.83, 34.44], [0.48, 15.23, 33.78], [6.11, 7.27, 33.35], [5.31, 4.31, 32.49], [2.16, 12.87, 32.47], [1.3, 10.0, 31.54], [-0.82, 12.89, 31.12], [4.01, 6.27, 30.47], [-0.16, 16.38, 30.39], [4.17, 9.45, 28.99], [2.45, 12.67, 29.37], [1.35, 9.97, 27.82], [6.05, 7.01, 28.18], [5.31, 4.05, 27.98], [3.52, 6.88, 26.44], [-4.02, 6.68, 26.39]], "largest_force_eV_per_A": 0.064}, "notes_on_the_results": {"warnings": ["AcBr₃'s bare levels, and so the dipole, are those of its partly filled plane, and may be far from a real surface's. So may the line-up, where the crystals hardly bond.", "The joined cell has rearranged, moving an atom of Br in AcBr₃ by 4.1 Å, and another search could end elsewhere.", "The crystals have begun to react or mix, and the values include that. These atoms have lost at least half of their shortest bonds to their own crystal, and are bonded to the other: 1 Br of AcBr₃ (from Ac to Al)."]}, "run_times": ["structure search with the learned potential PET-MAD and D3 (200 atoms): 371 s on 16 vCPUs (Intel Xeon).", "r²SCAN+rVV10 potentials and edges of a bulk crystal in our DFT code (2 atoms): 12 s on 16 vCPUs (AMD EPYC).", "HSE06 band edges of a bulk crystal in our DFT code (2 atoms): 4 s on 16 vCPUs (AMD EPYC).", "r²SCAN+rVV10 potentials and edges of a bulk crystal in our DFT code (8 atoms): 7 s on 16 vCPUs (Intel Xeon).", "HSE06 band edges of a bulk crystal in our DFT code (8 atoms): 58 s on 16 vCPUs (AMD EPYC).", "r²SCAN+rVV10 relaxation of a slab in our DFT code (200 atoms): 1,901 s on 60 vCPUs (Intel Xeon).", "r²SCAN+rVV10 single point of a slab in our DFT code (200 atoms): 409 s on 60 vCPUs (Intel Xeon).", "r²SCAN+rVV10 relaxation of a slab in our DFT code (120 atoms): 54 s on 16 vCPUs (Intel Xeon).", "r²SCAN+rVV10 single point of a slab in our DFT code (120 atoms): 41 s on 16 vCPUs (Intel Xeon).", "r²SCAN+rVV10 relaxation of a slab in our DFT code (80 atoms): 794 s on 16 vCPUs (Intel Xeon).", "r²SCAN+rVV10 single point of a slab in our DFT code (80 atoms): 358 s on 16 vCPUs (Intel Xeon)."]}